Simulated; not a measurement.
{"material": "Cmcm TiSi₂(021) on Ia-3 Y₂O₃(110)", "family": "metals on semiconductors and insulators", "design": {"substrate": "Y2O3", "film": "TiSi2 Cmcm", "fit": 1}, "method": "One abrupt interface between two stoichiometric slabs in vacuum, at 0 K, with the film strained to the substrate. Indices are on the axes of each space group's standard setting. Each crystal was relaxed beforehand in r²SCAN+rVV10 in VASP. The learned potential PET-MAD ranked its faces and endings, and with D3 chose the arrangement, and but for magnetic metals and some other magnets set the film's thinning and inner displacements and each slab's far face, which DFT holds as they are. r²SCAN+rVV10 in our DFT code (PAW, 480 eV, dipole correction) relaxed up to 6 Å on each side of the interface, and the same atoms of each slab alone, for up to three pairs of endings. The values are those of the pair with the highest work of separation less the cost of its two cuts, which is the potential's less what the bare slabs gain in DFT. Band edges are those of the unstrained bulk crystals in HSE06, plus any spin–orbit shift from r²SCAN in VASP, lined up by the atoms' potentials in each slab's middle, and followed to the interface along any field there.", "check_against_measurements": {"summary": "The barriers were compared with published measurements on 249 pairs, whatever face was measured and with a pair's two barriers related by its measured gap, and were 0.45 eV off for electrons and 0.53 for holes (root mean square), with the largest misses on wide gaps. Their differences between two substrates under one metal beat predicting none, though for electrons only narrowly without the gaps of over 5 eV, but those between two metals on one substrate didn't: they were 0.44 eV off against 0.38, though 70% of those measured at 0.2 eV or more had the right sign. The works were compared with those of 62 pairs, mostly from liquid drops on ceramics or glass and then raised by 28% (the median by which the solid metals' calculated surface energies exceed their liquids' measured surface tensions), and were 0.76 J/m² too high on average, most of all on nitrides, SiC and diamond, and their differences were worse than predicting none (1.04 against 0.54 J/m²). The dipole is unchecked. Where two metals' barriers were calculated to differ by 0.65 eV or more, the measured difference was typically a third of that, so a ranking of metals is the calculation's, and may not hold in real contacts. The 25 electron barriers that were calculated at 0.6 eV or less, with 1.5 eV or more for holes, were 0.5 eV too low on average. About a fifth of the library was added after this comparison: most of its magnets, ordered alloys and semimetals, every crystal of over 24 atoms, and those with Pr, Nd or a noble gas. Eleven electron barriers with those metals, seven of them Cr's, were then 0.77 eV off, or 0.43 without Cr on BN, which was 2.2 eV too low. Three more were stopped unfinished.", "properties": {"electron barrier": {"bar": "missed, with an error in a change of substrate of 0.63 eV, against a bar of 0.40 and 1.31 for predicting no change", "least_change_taken_as_resolved": "0.65 eV"}, "hole barrier": {"bar": "missed, with an error in a change of substrate of 0.80 eV, against a bar of 0.40 and 1.71 for predicting no change", "least_change_taken_as_resolved": "0.8 eV"}}, "failed": {"a barrier's change between two metals on one substrate": "an error of 0.44 eV, against a bar of 0.40 and 0.38 for predicting no change", "work of separation": "an error in a change of 1.04 J/m², against a bar of 0.45 and 0.54 for predicting no change"}}, "known_limit": "Against measurements of liquid metals on crystals with a gap, this method's works of separation did worse than predicting no change. They are those of ideal, clean faces, and can be many times the measured ones, above all on diamond, SiC and nitrides.", "warnings": ["Only those faces of Y₂O₃ that have small cells were tried, so it may have one of lower energy.", "Nothing tests how far the two crystals would react in time, or whether this interface could be grown. Other faces, endings or oxygen contents can give very different values."], "substrate": {"formula": "Y2O3", "space_group": "Ia-3", "lattice_lengths_A": [10.585, 10.585, 10.585], "face": "(110)", "cells_in_the_ending": 1, "outer_planes_before_relaxing": "YO₃, Y₃O₂ at 0.4 Å, O at 0.6 Å, Y₃O₃ at 2.1 Å", "on_the_relaxed_bare_face": "each element's outermost atom lies at a depth of 0.0 Å for O and 0.2 Å for Y", "hse06_gap_eV": 5.68, "r2scan_rvv10_gap_without_spin_orbit_coupling_eV": 4.61, "spin_orbit_coupling_included": true, "bare_ionisation_energy_eV": 6.1, "bare_electron_affinity_eV": 0.42}, "film": {"formula": "TiSi2", "space_group": "Cmcm", "lattice_lengths_A": [3.522, 13.501, 3.563], "face": "(021)", "cells_in_the_ending": 1, "outer_planes_before_relaxing": "Si, Si at 0.4 Å, Ti₂ at 1.2 Å, Si at 1.9 Å", "on_the_relaxed_bare_face": "each element's outermost atom lies at a depth of 0.0 Å for Si and 1.0 Å for Ti", "note": "The lattice lengths are the unstrained crystal's, and the bare levels the strained film's.", "bare_work_function_eV": 4.85}, "fit": "3 cells of TiSi₂(021) on 1 of Y₂O₃(110), with [31-2] along [1-1-1], in 79.2 Å² and 172 atoms; the film is strained by +0.2% and −1.9% in the plane and +0.3% along its normal", "values": {"electron_barrier_eV": 1.48, "hole_barrier_eV": 4.2, "work_of_separation_J_per_m2": 1.43, "shortest_distance_across_A": 1.73, "interface_dipole_eV": 2.96}, "standard_errors": {"work_of_separation_J_per_m2": 0.01, "electron_barrier_eV": 0.04, "hole_barrier_eV": 0.04, "interface_dipole_eV": 0.04, "shortest_distance_across_A": 0.02}, "definitions": {"electron_barrier_eV": "The substrate's conduction edge less the Fermi level.", "hole_barrier_eV": "The Fermi level less the substrate's valence edge.", "work_of_separation_J_per_m2": "The energy to part the interface into two relaxed slabs, with the film still strained.", "shortest_distance_across_A": "The shortest distance between an atom of the substrate and one of the film.", "interface_dipole_eV": "How far joining raises the film's levels against the substrate's, from where a common vacuum level puts them.", "standard_errors": "Rough allowances for tied endings, a field in a slab, charge in r²SCAN's bands or a semimetal's gap on the k-mesh. They aren't statistical, and leave out the method's own error."}, "search": ["the learned potential PET-MAD, with D3's dispersion, relaxed 32 placings of 2 pairs of endings, and has a work of separation of 1.71 J/m² for this one", "Y₂O₃ ends, before relaxing and in one cell of its face, in YO₃, Y₃O₂ at 0.4 Å, O at 0.6 Å, Y₃O₃ at 2.1 Å", "TiSi₂ ends, before relaxing and in one cell of its face, in Si, Si at 0.4 Å, Ti₂ at 1.2 Å, Si at 1.9 Å"], "other_endings": ["in the same DFT with Y₂O₃ ending in Y₃O₃, YO₃ at 0.4 Å, YO₃ at 1.9 Å, Y₃O₂ at 2.2 Å, which ranks 0.03 J/m² behind: electron barrier 1.56 eV, hole barrier 4.12 eV, dipole +3.05 eV and work of separation 1.40 J/m², with a bare ionisation energy of 5.93 eV for Y₂O₃ and Si–O nearest across (its joined cell's furthest atom, of O, moved 0.61 Å)", "another pair of endings ties with the first, in this ranking or in the potential's alone, so its values could have come first"], "bonding": "shortest distance across 1.73 Å (Si–O, the film's atom first); contacts within 1.17 times their covalent radii and 0.7 Å of both atoms' shortest: Si–O 5.0 per nm² at 1.73–1.88 Å, Si–Y 5.0 per nm² at 2.90–3.42 Å, Ti–Y 5.0 per nm² at 3.04–3.59 Å", "structure": {"cell_A": [[9.167, 0.0, 0.0], [-3.056, 8.643, 0.0], [0.0, 0.0, 44.8]], "symbols": "Y O O O Y Y O O O Y O Y O O Y Y O O Y O Y O O O Y Y O O O Y O Y O O Y Y O O Y O Y O O O Y Y O O O Y O Y O O Y Y O O Y O Y O O O Y Y O O O Y O Y O O Y Y O O Y O Y O O O Y Y O O O Y O Y O O Y Y O O Y O Si Si Ti Ti Si Si Si Si Ti Ti Si Si Si Si Ti Ti Si Si Si Si Ti Ti Si Si Si Si Ti Ti Si Si Si Si Ti Ti Si Si Si Si Ti Ti Si Si Si Si Ti Ti Si Si Si Si Ti Ti Si Si Si Si Ti Ti Si Si Si Si Ti Ti Si Si Si Si Ti Ti Si Si", "substrate_atoms": 100, "positions_from_the_learned_potential_A": [[1.74, 5.12, 7.13], [5.42, 8.01, 7.09], [5.15, 0.82, 7.08], [3.93, 5.14, 7.17], [4.38, 2.93, 7.33], [-1.75, 7.26, 7.34], [6.49, 3.27, 7.47], [2.05, 3.07, 7.41], [-0.43, 5.52, 7.29], [7.31, 1.18, 7.5], [-0.76, 8.55, 8.7], [4.39, 6.61, 8.7], [2.04, 6.4, 8.84], [-0.49, 2.27, 8.99], [-1.5, 4.28, 8.96], [1.5, 8.62, 9.02], [6.6, 6.33, 9.11], [4.02, 2.17, 9.35], [1.69, 2.01, 9.31], [6.79, 0.09, 9.36], [-1.33, 7.4, 10.72], [6.59, 3.25, 10.77], [4.07, 5.61, 10.75], [-0.47, 5.26, 10.85], [1.73, 5.68, 10.95], [7.82, 1.37, 10.93], [2.05, 3.47, 11.02], [0.84, 7.84, 11.09], [0.85, 0.79, 11.11], [4.4, 3.39, 11.17], [3.92, 8.64, 12.48], [7.44, 4.46, 12.56], [-2.33, 6.71, 12.56], [3.78, 1.84, 12.72], [4.58, 6.48, 12.8], [1.53, 2.16, 12.8], [-0.73, 2.48, 12.88], [2.33, 6.25, 13.04], [1.73, 8.5, 13.04], [5.25, 4.33, 13.12], [7.84, 0.94, 14.43], [2.19, 3.52, 14.51], [-0.86, 5.12, 14.52], [0.99, 0.85, 14.59], [-1.73, 7.28, 14.67], [4.38, 2.96, 14.67], [0.47, 7.7, 14.75], [5.12, 7.38, 14.83], [5.64, 1.08, 14.84], [1.33, 5.54, 14.92], [5.38, 4.23, 16.22], [1.33, 2.3, 16.3], [8.17, 2.12, 16.31], [2.58, 6.62, 16.46], [4.58, 0.0, 16.54], [-1.53, 4.32, 16.54], [3.53, 2.02, 16.62], [-2.06, 6.52, 16.78], [4.78, 6.34, 16.79], [0.73, 4.41, 16.86], [4.78, 3.1, 18.17], [0.47, 7.56, 18.25], [0.99, 1.27, 18.26], [5.64, 0.94, 18.33], [7.84, 1.36, 18.41], [1.73, 5.68, 18.41], [5.12, 7.79, 18.5], [6.97, 3.52, 18.57], [3.92, 5.13, 18.58], [-1.73, 7.7, 18.66], [0.84, 4.33, 19.97], [4.38, 0.14, 20.05], [3.77, 2.38, 20.03], [6.84, 6.2, 20.28], [1.52, 2.17, 20.26], [4.59, 6.49, 20.28], [2.36, 6.83, 20.32], [8.43, 1.9, 20.5], [-1.33, 4.2, 20.48], [2.18, 0.0, 20.74], [1.72, 5.33, 21.87], [5.24, 7.79, 22.14], [5.21, 0.85, 22.05], [4.04, 5.22, 22.08], [4.41, 3.03, 22.07], [-1.75, 7.26, 22.27], [6.6, 3.37, 22.18], [2.12, 3.12, 22.26], [-0.49, 5.4, 22.37], [7.43, 1.19, 22.32], [-0.81, 8.58, 24.04], [4.23, 6.64, 23.82], [2.09, 6.77, 23.43], [-0.37, 2.27, 23.55], [-1.42, 4.15, 23.91], [4.57, 0.05, 24.07], [6.43, 5.98, 24.1], [4.08, 2.36, 24.18], [1.63, 2.16, 24.12], [6.84, 0.26, 24.54], [5.18, 8.62, 37.72], [5.47, 1.94, 37.35], [1.38, 0.5, 36.68], [7.97, 2.32, 36.43], [5.89, 3.8, 35.84], [5.37, 8.48, 35.41], [6.61, 1.12, 34.61], [-0.92, 8.61, 34.21], [0.07, 1.43, 33.54], [6.61, 3.29, 33.27], [-2.58, 7.63, 32.65], [7.14, 0.75, 32.29], [5.34, 2.02, 31.44], [0.81, 0.9, 31.09], [7.91, 2.37, 30.45], [5.3, 4.21, 30.18], [5.26, 8.58, 29.52], [5.88, 1.66, 29.08], [2.02, 0.0, 28.36], [-0.57, 1.86, 27.82], [6.54, 3.39, 27.24], [6.02, 8.05, 27.14], [6.86, 0.81, 26.18], [4.19, 2.76, 25.84], [3.14, 5.74, 37.72], [0.37, 7.7, 37.35], [5.45, 6.26, 36.68], [2.88, 8.08, 36.43], [3.85, 0.92, 35.84], [3.33, 5.6, 35.41], [1.52, 6.88, 34.61], [6.21, 5.73, 34.21], [4.14, 7.19, 33.54], [4.57, 0.41, 33.27], [4.55, 4.75, 32.65], [2.05, 6.51, 32.29], [0.25, 7.78, 31.44], [4.89, 6.68, 31.09], [2.82, 8.13, 30.45], [3.27, 1.33, 30.18], [3.26, 5.69, 29.52], [0.77, 7.39, 29.13], [6.11, 5.83, 28.33], [3.56, 7.65, 27.89], [4.46, 0.4, 27.36], [4.04, 5.13, 27.07], [1.98, 6.55, 26.44], [-0.94, 8.48, 25.86], [1.1, 2.86, 37.72], [-1.66, 4.82, 37.35], [3.42, 3.38, 36.68], [0.84, 5.2, 36.43], [-1.24, 6.68, 35.84], [1.3, 2.72, 35.41], [-0.52, 4.0, 34.61], [4.17, 2.85, 34.21], [2.11, 4.31, 33.54], [-0.52, 6.17, 33.27], [2.51, 1.87, 32.65], [0.01, 3.63, 32.29], [7.38, 4.9, 31.44], [2.85, 3.78, 31.08], [0.79, 5.24, 30.45], [-1.85, 7.09, 30.19], [1.17, 2.78, 29.54], [-1.27, 4.53, 29.1], [4.08, 2.93, 28.33], [1.57, 4.71, 27.97], [-0.54, 6.19, 27.29], [1.98, 2.2, 27.19], [0.05, 3.73, 26.42], [6.29, 5.84, 25.85]], "relaxed_positions_A": [[1.74, 5.12, 7.13], [5.42, 8.01, 7.09], [5.15, 0.82, 7.08], [3.93, 5.14, 7.17], [4.38, 2.93, 7.33], [-1.75, 7.26, 7.34], [6.49, 3.27, 7.47], [2.05, 3.07, 7.41], [-0.43, 5.52, 7.29], [7.31, 1.18, 7.5], [-0.76, 8.55, 8.7], [4.39, 6.61, 8.7], [2.04, 6.4, 8.84], [-0.49, 2.27, 8.99], [-1.5, 4.28, 8.96], [1.5, 8.62, 9.02], [6.6, 6.33, 9.11], [4.02, 2.17, 9.35], [1.69, 2.01, 9.31], [6.79, 0.09, 9.36], [-1.33, 7.4, 10.72], [6.59, 3.25, 10.77], [4.07, 5.61, 10.75], [-0.47, 5.26, 10.85], [1.73, 5.68, 10.95], [7.82, 1.37, 10.93], [2.05, 3.47, 11.02], [0.84, 7.84, 11.09], [0.85, 0.79, 11.11], [4.4, 3.39, 11.17], [3.92, 8.64, 12.48], [7.44, 4.46, 12.56], [-2.33, 6.71, 12.56], [3.78, 1.84, 12.72], [4.58, 6.48, 12.8], [1.53, 2.16, 12.8], [-0.73, 2.48, 12.88], [2.33, 6.25, 13.04], [1.73, 8.5, 13.04], [5.25, 4.33, 13.12], [7.84, 0.94, 14.43], [2.19, 3.52, 14.51], [-0.86, 5.12, 14.52], [0.99, 0.85, 14.59], [-1.73, 7.28, 14.67], [4.38, 2.96, 14.67], [0.47, 7.7, 14.75], [5.12, 7.38, 14.83], [5.64, 1.08, 14.84], [1.33, 5.54, 14.92], [5.38, 4.23, 16.22], [1.33, 2.3, 16.3], [8.17, 2.12, 16.31], [2.58, 6.62, 16.46], [4.58, 0.0, 16.54], [-1.53, 4.32, 16.54], [3.53, 2.02, 16.62], [-2.06, 6.52, 16.78], [4.78, 6.34, 16.79], [0.73, 4.41, 16.86], [4.78, 3.1, 18.17], [0.47, 7.56, 18.25], [0.99, 1.27, 18.26], [5.64, 0.94, 18.33], [7.84, 1.36, 18.41], [1.73, 5.68, 18.41], [5.12, 7.79, 18.5], [6.97, 3.52, 18.57], [3.92, 5.13, 18.58], [-1.73, 7.7, 18.66], [0.84, 4.32, 19.95], [4.37, 0.14, 20.06], [3.75, 2.38, 20.0], [6.85, 6.19, 20.26], [1.51, 2.16, 20.3], [4.59, 6.5, 20.3], [2.35, 6.83, 20.3], [8.42, 1.91, 20.48], [-1.33, 4.19, 20.5], [2.18, -0.0, 20.72], [1.73, 5.33, 21.87], [5.24, 7.79, 22.12], [5.2, 0.86, 22.01], [4.04, 5.22, 22.07], [4.41, 3.04, 22.07], [-1.74, 7.26, 22.28], [6.6, 3.38, 22.18], [2.14, 3.12, 22.25], [-0.48, 5.4, 22.35], [7.43, 1.19, 22.33], [-0.8, 8.59, 24.0], [4.24, 6.65, 23.84], [2.13, 6.83, 23.34], [-0.34, 2.3, 23.48], [-1.42, 4.16, 23.91], [4.58, 0.07, 24.06], [6.44, 6.01, 24.07], [4.11, 2.37, 24.16], [1.65, 2.17, 24.14], [6.85, 0.28, 24.49], [5.2, 8.59, 37.74], [5.49, 1.9, 37.37], [1.4, 0.47, 36.69], [8.0, 2.29, 36.44], [5.91, 3.76, 35.85], [5.4, 8.45, 35.42], [6.64, 1.09, 34.63], [-0.9, 8.58, 34.23], [0.09, 1.39, 33.56], [6.63, 3.25, 33.28], [-2.56, 7.59, 32.66], [7.17, 0.71, 32.3], [5.37, 1.98, 31.46], [0.82, 0.87, 31.07], [7.91, 2.35, 30.45], [5.32, 4.18, 30.15], [5.25, 8.56, 29.48], [5.88, 1.65, 29.08], [2.0, -0.0, 28.34], [-0.59, 1.83, 27.74], [6.52, 3.37, 27.19], [6.0, 8.03, 27.1], [6.87, 0.83, 26.15], [4.22, 2.74, 25.84], [3.17, 5.7, 37.74], [0.4, 7.66, 37.37], [5.48, 6.23, 36.69], [2.9, 8.05, 36.44], [3.88, 0.88, 35.85], [3.36, 5.56, 35.42], [1.54, 6.85, 34.63], [6.23, 5.7, 34.23], [4.17, 7.15, 33.56], [4.59, 0.37, 33.28], [4.57, 4.71, 32.66], [2.07, 6.47, 32.3], [0.28, 7.74, 31.46], [4.91, 6.65, 31.07], [2.82, 8.11, 30.45], [3.28, 1.3, 30.16], [3.25, 5.68, 29.51], [0.76, 7.38, 29.12], [6.09, 5.81, 28.3], [3.54, 7.64, 27.81], [4.45, 0.41, 27.34], [4.0, 5.12, 27.04], [1.94, 6.53, 26.38], [-0.92, 8.48, 25.87], [1.13, 2.82, 37.74], [-1.64, 4.78, 37.37], [3.44, 3.35, 36.69], [0.87, 5.17, 36.44], [-1.22, 6.64, 35.85], [1.32, 2.68, 35.42], [-0.49, 3.97, 34.63], [4.2, 2.82, 34.23], [2.13, 4.27, 33.56], [-0.5, 6.13, 33.28], [2.54, 1.83, 32.66], [0.04, 3.59, 32.3], [7.41, 4.86, 31.46], [2.87, 3.75, 31.06], [0.79, 5.22, 30.45], [-1.83, 7.06, 30.16], [1.17, 2.76, 29.53], [-1.29, 4.53, 29.09], [4.08, 2.9, 28.28], [1.54, 4.71, 27.92], [-0.58, 6.2, 27.26], [1.96, 2.2, 27.17], [0.03, 3.73, 26.39], [6.3, 5.8, 25.85]], "largest_force_eV_per_A": 0.012}, "run_times": ["structure search with the learned potential PET-MAD and D3 (172 atoms): 343 s on 16 vCPUs (AMD EPYC).", "r²SCAN+rVV10 potentials and edges of a bulk crystal in our DFT code (40 atoms): 9 s on 16 vCPUs (AMD EPYC).", "HSE06 band edges of a bulk crystal in our DFT code (40 atoms): 12 s on 60 vCPUs (AMD EPYC).", "r²SCAN+rVV10 relaxation of a slab in our DFT code, 5 runs (72 to 172 atoms): 54 to 677 s each on 16 vCPUs (AMD EPYC, Intel Xeon).", "r²SCAN+rVV10 single point of a slab in our DFT code, 5 runs (72 to 172 atoms): 80 to 584 s each on 16 vCPUs (AMD EPYC, Intel Xeon)."]}